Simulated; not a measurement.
{"reaction": "GaF3 + AlH(CH3)2 → GaHF2 + Al(CH3)2F", "what": "Exchange of ligands in the gas: F on Ga changes places with H on the Al of AlH(CH3)2.", "about": "One reaction of two uncharged molecules in the gas. The first is a precursor for atomic layer or chemical vapour deposition, a fragment of one or the product of its earlier exchanges, and the other a co-reactant, etchant, by-product or radical that it may meet. Such reactions run where doses overlap, and are only analogues of those on a surface. The reaction was listed by rule, so the same pair may react faster in another way, and its molecules may never have been made. Each is taken as a monomer, though some, such as BH3 and many of Al's, dimerise. Formulas show which atoms are joined, and no multiple bonds.", "method": {"program": "PySCF 2.15.1, in Gaussian basis sets with density fitting. Elements beyond Kr have scalar-relativistic core potentials, and lighter ones no relativity.", "search": "The learned potential OrbMol-v2 searched each molecule's shapes, conformers and spins. It sought the path from random guesses with the bonds half made, and by drawing the free molecules together, and followed each saddle down on both sides. Isomers of one complex are taken to interconvert freely.", "structures": "The lowest few forms of each molecule and the lowest path's saddles were relaxed in ωB97X-D3(BJ), in def2-TZVP with def2-SVP on C and H. So were that path's intermediates, and the reactants' complex and the deepest one where the potential binds them by over 34 kJ/mol, in one whole spin. That functional also gave the harmonic vibrations (by finite differences), the dipoles, the Mayer bond orders and the Hirshfeld charges, whose free atoms are spherical, spin-restricted Hartree–Fock ones.", "energies": "Single points on those structures in def2-TZVPD, with no counterpoise correction. ωB97M-V is the main method, and each molecule has the spin that is lowest in it. Open shells are unrestricted, and so is a singlet saddle, pair's complex or molecule with a partly filled d shell, where ωB97X-D3(BJ) finds that lower. Those states were tested for stability only in that functional, from which the others start. The d⁰ molecules of Cr, Ru and Os were tested too, unless a doubt says otherwise, but are taken as open shells only where all four functionals prefer that by 8 kJ/mol or more, since exact exchange favours it. Other singlet molecules are restricted and untested. r²SCAN has no exact exchange, and usually puts barriers too low. Spin–orbit coupling is left out, but for the levels of free O, OH and halogen atoms, which are from separate first-order PBE0 runs in our DFT code.", "CCSD(T)": "On restricted Hartree–Fock orbitals with a frozen core, in def2-TZVPP, plus MP2's change on going to def2-QZVPP. It isn't extrapolated to a complete basis. Transition metals' outer s and p shells, and the d shells of Ga to Br and In to I, are correlated in these valence bases with no counterpoise correction, which overbinds their saddles and complexes (by up to 26 kJ/mol, or 39%, in a few tests in MP2).", "thermal_terms": "Ideal gases at 1 bar, of rigid rotors with unscaled harmonic vibrations, each in one conformer. The entropy of modes under about 100 cm⁻¹ is damped by Grimme's formula. All the methods share these terms.", "rates": "Transition-state theory from the free reactants over each saddle, with Eckart's tunnelling. That is in series with their meeting, as hard spheres 5 Å across, and with the products' parting, by detailed balance with such a meeting (or for a single product, with its falling apart at kT/h). They're forward rates, in the limit of high pressure, with any complex in a steady state. An error of 10 kJ/mol changes one eightfold at 300 °C. The shared entropies' error can be tenfold too, and isn't in the spread."}, "known_errors": ["Against measurements on small molecules, ωB97M-V missed three of our five marks. Its reaction enthalpies are off by 7 kJ/mol on average (8%) in 27 cases with no transition metal, which passed, and by 20 (24%) in 14 with one, which missed. Its 16 rates of abstraction are off threefold on average, which passed. Its 12 other rates are off twentyfold, and their changes between like cases by 106%, which missed. The worst are its only two of transition metals: Ti(NMe2)4 with NH3 is ten million times too slow, for no known reason, and Fe(CO)4 with H2, which changes spin, 20,000 times too fast. Its 20 activation energies are off by 7 kJ/mol (42%), which missed. In that order CCSD(T), which lacks that Ti case, is off by 6%, 16%, elevenfold, eightfold and 21%. Four more cases have no calculated rate. Nearly all the rates are of silanes and germanes, and none is of Mo, W, Ru, Rh or Ir, nor of an exchange between centres, a silylation, an addition to an oxo or a transfer of O.", "In 47 random cases with a rate, most of them small, a separate search from other random starts gave one over ten times higher in 1 (2%), by 300,000 times, and over ten times lower in 2.", "DFT refines only the potential's lowest saddle for a stage, unless that fails. "], "molecules": {"GaF3": {"spin": "singlet", "reacting_bonds": ["Ga–F 1.73 Å, order 1.06"], "charges_e": ["Ga +0.83"], "dipole_D": 0.02, "symmetry_number": 6}, "AlH(CH3)2": {"spin": "singlet", "reacting_bonds": ["Al–H 1.59 Å, order 0.94"], "charges_e": ["Al +0.55"], "dipole_D": 0.75, "symmetry_number": 2}, "GaHF2": {"spin": "singlet", "reacting_bonds": ["Ga–H 1.54 Å, order 0.97"], "charges_e": ["Ga +0.68"], "dipole_D": 2.55, "symmetry_number": 2}, "Al(CH3)2F": {"spin": "singlet", "reacting_bonds": ["Al–F 1.67 Å, order 1.06"], "charges_e": ["Al +0.65"], "dipole_D": 1.97, "symmetry_number": 2}}, "reaction_enthalpy_at_298_K_kJ_mol": {"ωB97M-V": -145.8, "PW6B95-D3(BJ)": -144.6, "PBE0-D3(BJ)": -141.8, "r²SCAN-D4": -144.4, "CCSD(T)": -143.3, "range": "4.0 kJ/mol, 3% of their mean size", "signs": "agree"}, "of_which_zero_point_kJ_mol": 2.3, "reaction_entropy_at_298_K_J_mol_K": 8.6, "ωB97M-V_reaction_free_energy_at_1_bar_kJ_mol": {"100 °C": -149.0, "200 °C": -149.8, "300 °C": -150.7, "400 °C": -151.5}, "paths": [{"whole_spin": "singlet", "tries": 64, "path": "The lowest found. A lower one may exist.", "stages": [{"no_barrier": "On the potential the free reactants can fall together into the products' complex with no barrier. ωB97X-D3(BJ) single points at 23 places on that approach, from +2 to -337 kJ/mol over those molecules in their lowest spins, show none over 4 kJ/mol, though one between two of them wouldn't show, and that functional and basis tend to bind more than ωB97M-V does."}], "lowest_complexes_found": [{"what": "the products' complex", "enthalpy_over_the_free_reactants_at_298_K_kJ_mol": {"ωB97M-V": -323.4, "PW6B95-D3(BJ)": -320.2, "PBE0-D3(BJ)": -314.0, "r²SCAN-D4": -328.4, "range": "14.4 kJ/mol, 4% of their mean size", "signs": "agree"}, "entropy_at_298_K_J_mol_K": -171.6, "parting": ["Ga–F 1.92 Å, order 0.52", "Al–H 3.95 Å, order 0.00"], "forming": ["Ga–H 1.53 Å, order 0.97", "Al–F 1.84 Å, order 0.56"], "other_bonds_between_the_two": ["F–Al 1.84 Å, order 0.56"], "charge_on_the_first_reactants_atoms_e": -0.09}, {"what": "the reactants' complex", "enthalpy_over_the_free_reactants_at_298_K_kJ_mol": {"ωB97M-V": -192.9, "PW6B95-D3(BJ)": -191.6, "PBE0-D3(BJ)": -189.9, "r²SCAN-D4": -198.4, "range": "8.5 kJ/mol, 4% of their mean size", "signs": "agree"}, "entropy_at_298_K_J_mol_K": -165.3, "parting": ["Ga–F 1.99 Å, order 0.39", "Al–H 1.57 Å, order 0.97"], "forming": ["Ga–H 3.79 Å, order 0.00", "Al–F 1.76 Å, order 0.71"], "other_bonds_between_the_two": ["Ga–C 2.01 Å, order 0.83"], "charge_on_the_first_reactants_atoms_e": -0.22}]}], "rates": {"no_saddle": "The methods enter only by the reaction's free energy, so their agreement says nothing of the rate's error.", "°C": [100, 200, 300, 400], "log10_rate_constant_cm3_per_molecule_and_s": {"hard spheres": [-9.5, -9.4, -9.4, -9.3]}, "ωB97M-V_log10_chance_per_collision": [0.0, 0.0, 0.0, 0.0], "ωB97M-V_limited_at_300_°C_by": "the reactants' meeting, so this is only a ceiling, and the need to line up can make the real rate far lower"}, "doubts": ["Some of these results are doubtful; see the notes after them."], "notes_on_the_results": {"doubts": ["At 100 °C and 1 bar a complex's free energy in ωB97M-V is 110 kJ/mol under both the free reactants' and the products'. So once collisions have cooled it the pair can be held there, and the products may come far more slowly than this rate, which counts only free reactants."]}, "run_times": ["search over shapes, conformers and spins, with the learned potential OrbMol-v2, 4 runs (4 to 10 atoms): 15 to 19 s each on 4 vCPUs (AMD EPYC, Intel Xeon).", "ωB97X-D3(BJ) relaxations and vibrations, and single points in four functionals, in PySCF, 4 runs (4 to 10 atoms): 55 to 127 s each on 4 vCPUs (AMD EPYC, Intel Xeon).", "search for a reaction's path, with the learned potential OrbMol-v2 (14 atoms): 274 s on 16 vCPUs (AMD EPYC).", "ωB97X-D3(BJ) single points along a path, in PySCF (14 atoms): 361 s on 8 vCPUs (Intel Xeon).", "ωB97X-D3(BJ) relaxation of a complex, its vibrations, and single points in four functionals, in PySCF, 2 runs (14 atoms): 439 to 969 s each on 8 vCPUs (AMD EPYC, Intel Xeon).", "CCSD(T) in a triple-zeta basis, and MP2 in that and a quadruple-zeta one, in PySCF, 3 runs (4 to 10 atoms): 49 to 158 s each on 4 vCPUs (AMD EPYC, Intel Xeon).", "CCSD(T) in a triple-zeta basis, and MP2 in that and a quadruple-zeta one, in PySCF (10 atoms): 176 s on 8 vCPUs (AMD EPYC)."]}